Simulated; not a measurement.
{"formula": "Cm3Os2O10", "space_group": "P-1", "property": "plasma frequency and Fermi velocity", "method": {"name": "r²SCAN", "program": "The DFT code and BoltzTraP2 26.3.1", "known_error": "In our tests on 28 metals, its plasma frequencies missed the measured ones by 13% in the median and were mostly too high, most of all in the magnets Fe and FeSn, at 1.7 and 2.6 times the measured."}, "notes": ["BoltzTraP2 interpolated the bands from 13455 irreducible k-points. The sums over the Fermi surface are at 300 K, without spin–orbit coupling. The plasma frequency is Drude's, unscreened. All electrons are taken to have one mean free path λ, which isn't calculated. Correlations that make electrons heavier are left out.", "In reality an actinide's 5f bands are much changed by spin–orbit coupling and by correlation, which are left out, so these figures are only a rough guide wherever those bands reach the Fermi level.", "These are the figures of the magnetic order that is given, and can change much with that order.", "The remaining notes are on the crystal's structure and ground state.", "Nearly all the compounds of Cm from which the hull is built are copies of like elements' compounds, so a missing competing phase is likelier than usual.", "Without a U, r²SCAN can turn an insulating oxide or halide with moments into a metal.", "r²SCAN can choose the wrong magnetic order in a metal."], "caution": "Some of these results are doubtful; see the notes after them.", "structure": {"cell": {"a": 5.436, "b": 5.445, "c": 7.077, "alpha": 72.06, "beta": 71.62, "gamma": 89.27}, "sites": [["Cm", "1a", 0, 0, 0], ["Cm", "2i", 0.2557, 0.7469, 0.518], ["Os", "2i", 0.3666, 0.3696, 0.1717], ["O", "2i", 0.0818, 0.5708, 0.1871], ["O", "2i", 0.1122, 0.0686, 0.2817], ["O", "2i", 0.31, 0.3462, 0.4639], ["O", "2i", 0.3771, 0.8664, 0.7763], ["O", "2i", 0.3897, 0.3213, 0.9021]], "relaxed_in": "r²SCAN", "starting_structure": "a guess, made by putting other elements into another crystal's structure, with its cell estimated from like compounds, by learned potentials and a fit to DFT's volumes"}, "values": {"plasma_frequency_eV": 0.37, "rms_fermi_velocity_1e5_m_per_s": 1.35, "resistivity_times_mean_free_path_1e-16_ohm_m2": 541, "lowest_plasma_frequency_eV": 0.09, "highest_plasma_frequency_eV": 0.54, "resistivity_times_mean_free_path_along_best_axis_1e-16_ohm_m2": 268, "resistivity_times_mean_free_path_along_worst_axis_1e-16_ohm_m2": null}, "ground_state": {"method": "r²SCAN", "program": "dft", "energy_above_hull_meV_per_atom": 0, "magnetic_order": "antiferromagnetic"}, "notes_on_the_results": {"notes": ["The plasma frequency is 0.54 eV at 7° from [1−10], 0.32 at 7° from [110] and 0.09 normal to the ab plane, with a root mean square of 0.37. On their own k-mesh, these sums have 0.035 states per eV and atom at the Fermi level.", "The resistivity times λ is 268 × 10⁻¹⁶ Ω m² at 7° from [1−10], 616 at 7° from [110] and 5200 normal to the ab plane, with a harmonic mean of 541. A product of over 999 isn't given as a value, since it is only rough, and the k-mesh's noise can make it far too low.", "A plasma frequency under 0.2 eV may be mostly the k-mesh's noise.", "In this method it has few carriers, whose number rests on a slight overlap of the bands, so these figures are only rough.", "The remaining notes are on the crystal's structure and ground state.", "The crystal's relaxation began in space group C2/m with 15 atoms in the primitive cell, and didn't keep that symmetry.", "Spin–orbit coupling takes the ground state's density of states at the Fermi level from 0.06 to 0.11 per eV per atom."]}, "run_times": {"this_property": ["r²SCAN single point with band energies, 75 runs (30 atoms, 288 k-points, spin-polarised): from 2.7 min (bands at 253 k-points) to 23 min (bands at 333 k-points) on 16 vCPUs, summing to 13 h.", "BoltzTraP2, band interpolation and Boltzmann transport, 4 runs (30 atoms, 10 bands): from 3 s (106 irreducible k-points) to 24 s (2,282 irreducible k-points) on 4 vCPUs (AMD EPYC), summing to 38 s.", "BoltzTraP2, band interpolation and Boltzmann transport, 2 runs (30 atoms, 10 bands): 84 s (6,338 irreducible k-points) and 5.7 min (13,455 irreducible k-points) on 32 vCPUs.", "Together these used 205 vCPU-hours."]}}